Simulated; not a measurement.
{"material": "P6₃/mmc V₂AlC(0001) on P6₃/mmc MoSe₂(0001)", "family": "metals on semiconductors and insulators", "design": {"substrate": "MoSe2", "film": "V2AlC", "fit": 1}, "method": "One abrupt interface between two stoichiometric slabs in vacuum, at 0 K, with the film strained to the substrate. Each crystal was relaxed beforehand in r²SCAN+rVV10 in VASP. The learned potential PET-MAD ranked its faces and endings, and with D3 chose the arrangement, and but for a ferromagnet set the film's thinning and inner displacements and each slab's far face, which DFT holds as they are. r²SCAN+rVV10 in our DFT code (PAW, 480 eV, dipole correction) relaxed up to 6 Å on each side of the interface, and the same atoms of each slab alone, for up to three pairs of endings. The values are those of the pair with the highest work of separation less what its two cuts cost in the potential. Band edges are those of the unstrained bulk crystals in HSE06, plus any spin–orbit shift from r²SCAN in VASP, lined up by the atoms' potentials in each slab's middle, and followed to the interface along any field there.", "check_against_measurements": {"summary": "The barriers were compared with published measurements on 249 pairs, whatever face was measured and with a pair's two barriers related by its measured gap, and were 0.45 eV off for electrons and 0.53 for holes (root mean square), with the largest misses on wide gaps. Their differences between two substrates under one metal beat predicting none, though for electrons only narrowly without the gaps of over 5 eV, but those between two metals on one substrate didn't: they were 0.44 eV off against 0.38, though 70% of those measured at 0.2 eV or more had the right sign. The works were compared with those of 62 pairs, mostly from liquid drops on ceramics or glass and then raised by 28% (the median by which the solid metals' calculated surface energies exceed their liquids' measured surface tensions), and were 0.76 J/m² too high on average, most of all on nitrides, SiC and diamond, and their differences were worse than predicting none (1.04 against 0.54 J/m²). The dipole is unchecked. Where two metals' barriers were calculated to differ by 0.65 eV or more, the measured difference was typically a third of that, so a ranking of metals is the calculation's, and may not hold in real contacts. The 25 electron barriers that were calculated at 0.6 eV or less, with 1.5 eV or more for holes, were 0.5 eV too low on average. About a fifth of the library was added after this comparison: most of its magnets, ordered alloys and semimetals, every crystal of over 24 atoms, and those with Pr, Nd or a noble gas. Eleven electron barriers with those metals, seven of them Cr's, were then 0.77 eV off, or 0.43 without Cr on BN, which was 2.2 eV too low. Three more were stopped unfinished.", "properties": {"electron barrier": {"bar": "missed, with an error in a change of substrate of 0.63 eV, against a bar of 0.40 and 1.31 for predicting no change", "least_change_taken_as_resolved": "0.65 eV"}, "hole barrier": {"bar": "missed, with an error in a change of substrate of 0.80 eV, against a bar of 0.40 and 1.71 for predicting no change", "least_change_taken_as_resolved": "0.8 eV"}}, "failed": {"a barrier's change between two metals on one substrate": "an error of 0.44 eV, against a bar of 0.40 and 0.38 for predicting no change", "work of separation": "an error in a change of 1.04 J/m², against a bar of 0.45 and 0.54 for predicting no change"}}, "known_limit": "Against measurements of liquid metals on crystals with a gap, this method's works of separation did worse than predicting no change. They are those of ideal, clean faces, and can be many times the measured ones, above all on diamond, SiC and nitrides.", "warnings": ["Nothing tests whether the two crystals would react, or whether this interface could be grown. Other faces, endings or oxygen contents can give very different values."], "substrate": {"formula": "MoSe2", "space_group": "P6_3/mmc", "lattice_lengths_A": [3.31, 3.31, 13.126], "face": "(0001)", "cells_in_the_ending": 1, "outer_planes_before_relaxing": "Se, Mo at 1.7 Å", "hse06_gap_eV": 1.4, "spin_orbit_coupling_included": true, "bare_ionisation_energy_eV": 5.4, "bare_electron_affinity_eV": 4.0}, "film": {"formula": "V2AlC", "space_group": "P6_3/mmc", "lattice_lengths_A": [2.88, 2.88, 13.097], "face": "(0001)", "cells_in_the_ending": 1, "outer_planes_before_relaxing": "V, C at 1.1 Å, V at 2.3 Å", "bare_work_function_eV": 4.92}, "fit": "4 cells of V₂AlC(0001) on 3 of MoSe₂(0001), with [2-1-10] along [1-100], in 28.5 Å² and 68 atoms; the film is strained by −0.5% and −0.5% in the plane and +0.3% along its normal", "values": {"electron_barrier_eV": 0.56, "hole_barrier_eV": 0.85, "work_of_separation_J_per_m2": 1.79, "shortest_distance_across_A": 2.41, "interface_dipole_eV": 0.37}, "standard_errors": {}, "definitions": {"electron_barrier_eV": "The substrate's conduction edge less the Fermi level.", "hole_barrier_eV": "The Fermi level less the substrate's valence edge.", "work_of_separation_J_per_m2": "The energy to part the interface into two relaxed slabs, with the film still strained.", "shortest_distance_across_A": "The shortest distance between an atom of the substrate and one of the film.", "interface_dipole_eV": "How far joining raises the film's levels against the substrate's, from where a common vacuum level puts them."}, "search": ["the learned potential PET-MAD, with D3's dispersion, relaxed 32 placings of 2 pairs of endings, and has a work of separation of 2.56 J/m² for this one", "MoSe₂ ends, before relaxing and in one cell of its face, in Se, Mo at 1.7 Å", "V₂AlC ends, before relaxing and in one cell of its face, in V, C at 1.1 Å, V at 2.3 Å"], "other_endings": [], "bonding": "shortest distance across 2.41 Å (V–Se, the film's atom first); contacts within 1.17 times their covalent radii and 0.7 Å of both atoms' shortest: V–Se 24.6 per nm² at 2.41–2.72 Å", "structure": {"cell_A": [[0.0, 5.733, 0.0], [-4.965, -2.867, 0.0], [0.0, 0.0, 50.4]], "symbols": "Se Mo Se Se Mo Se Se Mo Se Se Mo Se Se Mo Se Se Mo Se Se Mo Se Se Mo Se Se Mo Se Se Mo Se Se Mo Se Se Mo Se Al V C V Al V C V Al V C V Al V C V Al V C V Al V C V Al V C V Al V C V", "substrate_atoms": 36, "positions_from_the_learned_potential_A": [[-1.65, 0.96, 7.07], [-3.31, 1.91, 8.73], [-1.65, 0.95, 10.38], [-3.31, 1.91, 13.66], [-1.66, 0.96, 15.32], [-3.31, 1.91, 16.98], [-1.66, 0.96, 20.22], [-3.31, 1.91, 21.88], [-1.66, 0.96, 23.54], [-3.31, 1.92, 26.74], [-1.64, 1.15, 28.43], [-3.31, 1.92, 30.27], [-3.31, 3.82, 7.07], [-4.96, -0.96, 8.73], [-3.31, 3.82, 10.38], [0.0, 1.91, 13.66], [-3.31, -1.91, 15.32], [0.0, 1.91, 16.98], [-3.31, -1.91, 20.22], [0.0, 1.91, 21.88], [-3.31, -1.91, 23.54], [-4.96, -0.95, 26.73], [-3.47, -1.99, 28.43], [-4.96, -0.95, 30.32], [-4.96, 0.96, 7.07], [-1.65, 4.78, 8.73], [-4.96, 0.95, 10.38], [-1.66, 4.78, 13.66], [0.0, 3.82, 15.32], [-1.66, 4.78, 16.98], [0.0, 3.82, 20.22], [-1.66, 4.78, 21.88], [0.0, 3.82, 23.54], [-1.65, -0.95, 26.92], [-4.8, 0.86, 28.43], [-1.65, -0.95, 29.9], [-4.96, 1.92, 43.33], [-4.13, 0.48, 41.12], [-0.82, 3.35, 39.99], [-4.96, 1.92, 38.85], [-4.13, 0.48, 36.7], [-4.96, 1.92, 34.55], [-0.83, 3.35, 33.41], [-4.14, 0.5, 32.31], [-4.96, -0.95, 43.33], [-4.13, -2.38, 41.12], [-0.82, 0.48, 39.99], [-4.96, -0.95, 38.85], [-4.13, -2.38, 36.7], [-4.96, -0.95, 34.56], [-0.82, 0.49, 33.41], [-4.12, 3.35, 32.31], [-2.47, 3.35, 43.33], [-1.65, 1.92, 41.12], [-3.31, 1.92, 39.99], [-2.48, 3.35, 38.85], [-1.65, 1.92, 36.7], [-2.48, 3.35, 34.55], [-3.31, 1.92, 33.45], [-1.66, 1.9, 32.31], [-2.47, 0.48, 43.33], [-1.65, -0.95, 41.12], [-3.31, -0.95, 39.99], [-2.48, 0.48, 38.85], [-1.65, -0.95, 36.7], [-2.48, 0.48, 34.55], [-3.31, -0.95, 33.41], [-1.65, -0.95, 32.34]], "relaxed_positions_A": [[-1.65, 0.96, 7.07], [-3.31, 1.91, 8.73], [-1.65, 0.95, 10.38], [-3.31, 1.91, 13.66], [-1.66, 0.96, 15.32], [-3.31, 1.91, 16.98], [-1.66, 0.96, 20.22], [-3.31, 1.91, 21.88], [-1.66, 0.96, 23.54], [-3.31, 1.92, 26.74], [-1.68, 0.96, 28.4], [-3.31, 1.92, 30.19], [-3.31, 3.82, 7.07], [-4.96, -0.96, 8.73], [-3.31, 3.82, 10.38], [0.0, 1.91, 13.66], [-3.31, -1.91, 15.32], [0.0, 1.91, 16.98], [-3.31, -1.91, 20.22], [0.0, 1.91, 21.88], [-3.31, -1.91, 23.54], [-4.97, -0.95, 26.77], [-3.3, -1.92, 28.39], [-4.97, -0.95, 30.22], [-4.96, 0.96, 7.07], [-1.65, 4.78, 8.73], [-4.96, 0.95, 10.38], [-1.66, 4.78, 13.66], [0.0, 3.82, 15.32], [-1.66, 4.78, 16.98], [0.0, 3.82, 20.22], [-1.66, 4.78, 21.88], [0.0, 3.82, 23.54], [-1.66, -0.95, 26.74], [-4.96, 0.98, 28.39], [-1.66, -0.95, 29.99], [-4.95, 1.92, 43.36], [-4.13, 0.48, 41.16], [-0.82, 3.35, 40.03], [-4.96, 1.92, 38.89], [-4.13, 0.48, 36.74], [-4.95, 1.91, 34.58], [-0.83, 3.34, 33.45], [-4.14, 0.47, 32.33], [-4.95, -0.95, 43.36], [-4.13, -2.38, 41.16], [-0.82, 0.48, 40.03], [-4.96, -0.95, 38.89], [-4.13, -2.39, 36.74], [-4.96, -0.95, 34.59], [-0.81, 0.48, 33.45], [-4.13, 3.37, 32.32], [-2.47, 3.35, 43.36], [-1.65, 1.92, 41.16], [-3.3, 1.92, 40.03], [-2.48, 3.35, 38.89], [-1.65, 1.91, 36.74], [-2.49, 3.34, 34.58], [-3.3, 1.92, 33.43], [-1.63, 1.92, 32.32], [-2.47, 0.48, 43.36], [-1.65, -0.95, 41.16], [-3.3, -0.95, 40.03], [-2.48, 0.48, 38.89], [-1.65, -0.95, 36.74], [-2.48, 0.49, 34.58], [-3.31, -0.94, 33.45], [-1.65, -0.95, 32.41]], "largest_force_eV_per_A": 0.049}, "run_times": ["structure search with the learned potential PET-MAD and D3 (68 atoms): 70 s on 16 vCPUs (AMD EPYC).", "r²SCAN+rVV10 potentials and edges of a bulk crystal in our DFT code (6 atoms): 5 s on 16 vCPUs (AMD EPYC).", "HSE06 band edges of a bulk crystal in our DFT code (6 atoms): 9 s on 16 vCPUs (AMD EPYC).", "r²SCAN+rVV10 relaxation of a slab in our DFT code, 3 runs (32 to 68 atoms): 30 to 211 s each on 16 vCPUs (AMD EPYC).", "r²SCAN+rVV10 single point of a slab in our DFT code, 3 runs (32 to 68 atoms): 14 to 138 s each on 16 vCPUs (AMD EPYC)."]}